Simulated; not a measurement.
{"material": "I4₁/a AgTcO₄(001) on Ia-3 Ho₂O₃(100)", "family": "junctions of semiconductors and insulators", "design": {"substrate": "Ho2O3", "film": "AgTcO4", "fit": 1}, "method": "One abrupt interface between two stoichiometric slabs in vacuum, at 0 K, with the film strained to the substrate. Indices are on the axes of each space group's standard setting. Each crystal was relaxed beforehand in r²SCAN+rVV10 in VASP. The learned potential PET-MAD ranked its faces and endings, and with D3 chose the arrangement, and but for magnetic metals and some other magnets set the film's thinning and inner displacements and each slab's far face, which DFT holds as they are. r²SCAN+rVV10 in our DFT code (PAW, 480 eV, dipole correction) relaxed up to 6 Å on each side of the interface, and the same atoms of each slab alone, for up to three pairs of endings. The values are those of the pair with the highest work of separation less the cost of its two cuts, which is the potential's less what the bare slabs gain in DFT. Band edges are those of the unstrained bulk crystals in HSE06, plus any spin–orbit shift from r²SCAN in VASP, lined up by the atoms' potentials in each slab's middle, and followed to the interface along any field there.", "check_against_measurements": {"summary": "The valence offsets were compared with published measurements on 103 pairs, whatever face was measured, and the conduction offsets on 40, many of them derived from measured gaps. They were 0.91 and 0.93 eV off (root mean square). Half of the valence offsets were within 0.38 eV, but 19 missed by over 1 eV, and the worst by 3.9 eV. Sorted afterwards, those with a face that is said to be made neutral by a partly filled plane, or with a warning of a field, did no better than predicting no change, and those with a gap of over 6 eV were about 1.2 eV off. The work and the dipole are unchecked. About a fifth of the library was added after this comparison: most of its magnets, ordered alloys and semimetals, every crystal of over 24 atoms, and those with Pr, Nd or a noble gas.", "properties": {"valence offset": {"bar": "missed, with a mean error in a change of 0.92 eV, against a bar of 0.35 and 1.76 for predicting no change", "least_change_taken_as_resolved": "0.95 eV"}, "conduction offset": {"bar": "missed, with a mean error in a change of 0.70 eV, against a bar of 0.35 and 1.42 for predicting no change", "least_change_taken_as_resolved": "0.95 eV"}}}, "known_limit": "Where our DFT code holds a lanthanide's 4f shell in the core, it uses pslibrary's PAW files with an added f projector. That projector was set by agreement with VASP, so a repeat in VASP isn't wholly independent. Our DFT code often warns that a k-mesh, which is shifted off Γ, lacks the crystal's symmetry. For 107 bulk crystals with that warning, the HSE06 gaps were within 0.1 eV of VASP's. Its effect on the slabs is untested.", "warnings": ["The 4f electrons of Ho are held in the core, as for a trivalent atom, by pslibrary's PAW files with an added f projector that was set by agreement with VASP.", "Only those faces of Ho₂O₃ that have small cells were tried, so it may have one of lower energy.", "Nothing tests how far the two crystals would react in time, or whether this interface could be grown. Other faces, endings or oxygen contents can give very different values."], "caution": "Some of these results are doubtful; see the notes after them.", "substrate": {"formula": "Ho2O3", "space_group": "Ia-3", "lattice_lengths_A": [10.5, 10.5, 10.5], "face": "(100)", "cells_in_the_ending": 1, "outer_planes_before_relaxing": "O₂, Ho₂ at 1.3 Å, Ho₂ at 1.6 Å, O₆ at 2.4 Å (the cut goes through a plane of O₈, and leaves it partly filled, with O₂)", "on_the_relaxed_bare_face": "each element's outermost atom lies at a depth of 0.0 Å for O and 1.1 Å for Ho", "hse06_gap_eV": 5.54, "r2scan_rvv10_gap_without_spin_orbit_coupling_eV": 4.48, "spin_orbit_coupling_included": true, "bare_ionisation_energy_eV": 7.54, "bare_electron_affinity_eV": 2.01}, "film": {"formula": "AgTcO4", "space_group": "I4_1/a", "lattice_lengths_A": [5.227, 5.227, 11.446], "face": "(001)", "cells_in_the_ending": 1, "outer_planes_before_relaxing": "O₂, AgTc at 1.0 Å, O₂ at 1.9 Å, O₂ at 2.9 Å", "on_the_relaxed_bare_face": "each element's outermost atom lies at a depth of 0.0 Å for O, 1.0 Å for Tc and 1.1 Å for Ag", "note": "The lattice lengths are the unstrained crystal's, and the bare levels the strained film's.", "hse06_gap_eV": 2.52, "r2scan_rvv10_gap_without_spin_orbit_coupling_eV": 1.58, "spin_orbit_coupling_included": true, "bare_ionisation_energy_eV": 7.91, "bare_electron_affinity_eV": 5.39}, "fit": "4 cells of AgTcO₄(001) on 1 of Ho₂O₃(100), with [010] along [001], in 110.2 Å² and 352 atoms; the film is strained by +0.4% and +0.4% in the plane and −0.4% along its normal", "values": {"valence_offset_eV": -0.77, "conduction_offset_eV": -3.79, "work_of_separation_J_per_m2": 1.07, "shortest_distance_across_A": 2.08, "interface_dipole_eV": -0.4, "alignment": "staggered (type II), with the lower conduction edge in AgTcO₄ and the higher valence edge in Ho₂O₃"}, "standard_errors": {}, "definitions": {"valence_offset_eV": "The film's valence edge less the substrate's.", "conduction_offset_eV": "The film's conduction edge less the substrate's.", "work_of_separation_J_per_m2": "The energy to part the interface into two relaxed slabs, with the film still strained.", "shortest_distance_across_A": "The shortest distance between an atom of the substrate and one of the film.", "interface_dipole_eV": "How far joining raises the film's levels against the substrate's, from where a common vacuum level puts them."}, "search": ["the learned potential PET-MAD, with D3's dispersion, relaxed 48 placings of 2 pairs of endings, and has a work of separation of 1.15 J/m² for this one", "Ho₂O₃ ends, before relaxing and in one cell of its face, in O₂, Ho₂ at 1.3 Å, Ho₂ at 1.6 Å, O₆ at 2.4 Å (the cut goes through a plane of O₈, and leaves it partly filled, with O₂)", "AgTcO₄ ends, before relaxing and in one cell of its face, in O₂, AgTc at 1.0 Å, O₂ at 1.9 Å, O₂ at 2.9 Å", "the potential has no spin, and was given Y in place of Ho"], "other_endings": ["in the same DFT with Ho₂O₃ ending in O, Ho₂ at 1.3 Å, Ho₂ at 1.6 Å, O₇ at 2.5 Å (the cut goes through a plane of O₈, and leaves it partly filled, with O), which ranks 0.20 J/m² behind: valence offset −1.41 eV, conduction offset −4.43 eV, dipole +0.99 eV and work of separation 1.03 J/m², with a bare ionisation energy of 5.51 eV for Ho₂O₃ and Ag–O nearest across (its joined cell's furthest atom, of O, moved 1.34 Å; less sure, for a field in a slab, next to no gap in the joined cell, states deep in a bare slab's gap, a rearranged joined cell and a rearranged bare slab)"], "bonding": "shortest distance across 2.08 Å (Ag–O, the film's atom first); contacts within 1.17 times their covalent radii and 0.7 Å of both atoms' shortest: Ag–O 1.8 per nm² at 2.08–2.14 Å, Tc–O 0.9 per nm² at 2.24 Å, O–Ho 7.3 per nm² at 2.33–2.90 Å", "structure": {"cell_A": [[10.5, 0.0, 0.0], [0.0, 10.5, 0.0], [0.0, 0.0, 60.48]], "symbols": "O O Ho Ho Ho Ho O O O O O O O O O O Ho Ho Ho Ho Ho Ho Ho Ho O O O O O O O O O O O O Ho Ho Ho Ho Ho Ho Ho Ho O O O O O O O O O O O O Ho Ho Ho Ho Ho Ho Ho Ho O O O O O O O O O O O O Ho Ho Ho Ho Ho Ho Ho Ho O O O O O O O O O O O O Ho Ho Ho Ho Ho Ho Ho Ho O O O O O O O O O O O O Ho Ho Ho Ho Ho Ho Ho Ho O O O O O O O O O O O O Ho Ho Ho Ho Ho Ho Ho Ho O O O O O O O O O O Ho Ho Ho Ho O O O O Ag Tc O O O O Ag Tc O O O O Ag Tc O O O O Ag Tc O O O O Ag Tc O O O O Ag Tc O O O O Ag Tc O O O O Ag Tc O O O O Ag Tc O O O O Ag Tc O O O O Ag Tc O O O O Ag Tc O O O O Ag Tc O O O O Ag Tc O O O O Ag Tc O O O O Ag Tc O O O O Ag Tc O O O O Ag Tc O O O O Ag Tc O O O O Ag Tc O O O O Ag Tc O O O O Ag Tc O O O O Ag Tc O O O O Ag Tc O O O O Ag Tc O O O O Ag Tc O O O O Ag Tc O O O O Ag Tc O O O O Ag Tc O O O O Ag Tc O O O O Ag Tc O O O O Ag Tc O O", "substrate_atoms": 160, "positions_from_the_learned_potential_A": [[8.85, 6.67, 7.24], [3.6, 9.08, 7.24], [4.66, 7.72, 8.4], [9.91, 8.03, 8.4], [2.77, 10.4, 8.67], [8.02, 5.36, 8.67], [1.24, 8.83, 9.42], [9.36, 3.8, 9.54], [6.49, 6.92, 9.42], [4.11, 1.45, 9.55], [3.59, 6.32, 9.61], [8.84, 9.43, 9.61], [6.58, 4.08, 9.95], [1.33, 1.18, 9.94], [9.35, 6.61, 10.0], [4.09, 9.14, 10.0], [7.81, 7.96, 10.97], [7.98, 2.77, 10.89], [2.74, 2.49, 10.89], [2.55, 7.79, 10.97], [5.15, 0.3, 11.03], [10.4, 4.95, 11.03], [0.03, 10.23, 10.91], [5.27, 5.52, 10.91], [9.38, 1.3, 12.03], [4.13, 3.96, 12.03], [6.36, 9.26, 12.07], [1.11, 6.5, 12.07], [3.66, 1.14, 12.36], [1.59, 9.36, 12.35], [6.84, 6.39, 12.35], [8.91, 4.12, 12.36], [3.96, 6.82, 12.47], [6.53, 1.61, 12.27], [9.21, 8.94, 12.48], [1.27, 3.64, 12.27], [2.63, 5.23, 13.27], [7.88, 0.02, 13.27], [10.2, 2.61, 13.61], [0.32, 7.91, 13.62], [5.57, 7.84, 13.62], [4.94, 2.64, 13.61], [7.87, 5.25, 13.99], [2.62, 0.0, 13.99], [6.51, 3.66, 14.79], [3.98, 8.91, 14.79], [1.26, 1.59, 14.79], [9.23, 6.84, 14.79], [6.84, 9.36, 14.91], [8.91, 1.14, 14.91], [3.66, 4.11, 14.91], [1.59, 6.39, 14.91], [1.14, 9.23, 15.24], [6.39, 6.51, 15.24], [4.11, 1.26, 15.24], [9.36, 3.98, 15.24], [2.62, 2.62, 16.27], [2.62, 7.87, 16.27], [7.87, 7.87, 16.27], [7.87, 2.62, 16.27], [0.0, 5.59, 16.27], [5.25, 10.16, 16.27], [5.25, 4.91, 16.27], [0.0, 0.34, 16.27], [4.11, 6.51, 17.3], [9.36, 9.23, 17.3], [1.14, 3.98, 17.3], [6.39, 1.26, 17.3], [8.91, 6.39, 17.63], [6.84, 4.11, 17.63], [1.59, 1.14, 17.63], [3.66, 9.36, 17.63], [9.23, 1.59, 17.75], [1.26, 6.84, 17.75], [3.98, 3.66, 17.75], [6.51, 8.91, 17.75], [7.87, 0.0, 18.55], [2.62, 5.25, 18.55], [4.91, 7.87, 18.9], [5.59, 2.62, 18.9], [0.34, 2.62, 18.9], [10.16, 7.87, 18.9], [2.62, 0.0, 19.24], [7.87, 5.25, 19.24], [1.26, 8.91, 20.04], [9.23, 3.66, 20.04], [6.51, 6.84, 20.04], [3.98, 1.59, 20.04], [1.59, 4.11, 20.16], [3.66, 6.39, 20.16], [8.91, 9.36, 20.16], [6.84, 1.14, 20.16], [6.39, 3.98, 20.49], [1.14, 1.26, 20.49], [9.36, 6.51, 20.49], [4.11, 9.23, 20.49], [7.87, 7.87, 21.52], [7.87, 2.62, 21.52], [2.62, 2.62, 21.52], [2.62, 7.87, 21.52], [5.25, 0.34, 21.52], [0.0, 4.91, 21.52], [0.0, 10.16, 21.52], [5.25, 5.59, 21.52], [9.36, 1.26, 22.55], [4.11, 3.98, 22.55], [6.39, 9.23, 22.55], [1.14, 6.51, 22.55], [3.66, 1.14, 22.88], [1.59, 9.36, 22.88], [6.84, 6.39, 22.88], [8.91, 4.11, 22.88], [3.98, 6.84, 23.0], [6.51, 1.59, 23.0], [9.23, 8.91, 23.0], [1.26, 3.66, 23.0], [2.63, 5.22, 23.85], [7.89, 0.03, 23.82], [10.19, 2.61, 24.2], [0.3, 7.87, 24.21], [5.56, 7.87, 24.19], [4.93, 2.65, 24.18], [7.89, 5.28, 24.54], [2.63, 10.48, 24.53], [6.54, 3.69, 25.27], [3.99, 8.9, 25.52], [1.3, 1.57, 25.3], [9.24, 6.86, 25.55], [6.86, 9.37, 25.43], [8.91, 1.15, 25.42], [3.68, 4.1, 25.43], [1.56, 6.36, 25.45], [1.13, 9.21, 25.75], [6.39, 6.56, 25.75], [4.17, 1.24, 25.74], [9.4, 4.01, 25.76], [2.71, 2.56, 26.86], [2.51, 7.73, 26.87], [7.78, 8.01, 26.91], [7.9, 2.7, 26.82], [0.05, 5.54, 26.92], [5.36, 10.19, 26.79], [5.23, 4.99, 26.86], [10.48, 0.29, 26.88], [3.95, 6.45, 27.81], [9.18, 9.33, 27.86], [1.3, 3.98, 27.77], [6.42, 1.31, 27.87], [6.86, 4.17, 28.11], [1.58, 1.15, 28.16], [9.22, 1.67, 28.27], [1.21, 6.77, 28.29], [4.02, 3.64, 28.35], [6.43, 9.04, 28.24], [7.81, 0.05, 29.16], [2.6, 5.27, 29.18], [5.77, 2.82, 29.4], [0.46, 2.58, 29.32], [1.73, 3.76, 30.59], [7.06, 1.54, 30.64], [3.28, 9.58, 53.24], [6.86, 1.38, 53.24], [5.07, 2.86, 52.17], [2.45, 0.23, 52.29], [3.65, 1.06, 51.35], [6.49, 9.91, 51.35], [6.47, 2.09, 50.28], [3.67, 8.88, 50.28], [5.07, 0.23, 49.4], [2.45, 2.86, 49.34], [6.95, 9.33, 48.38], [3.2, 1.64, 48.38], [5.78, 1.62, 47.4], [4.37, 9.36, 47.4], [2.45, 0.24, 46.45], [5.08, 2.86, 46.44], [6.32, 8.81, 45.48], [3.82, 2.16, 45.48], [3.82, 10.03, 44.55], [6.32, 0.94, 44.55], [2.45, 2.86, 43.59], [5.07, 0.23, 43.59], [4.37, 1.49, 42.64], [5.78, 9.49, 42.63], [3.16, 9.49, 41.7], [7.0, 1.48, 41.7], [5.07, 2.86, 40.75], [2.45, 0.24, 40.74], [3.7, 0.94, 39.78], [6.45, 10.03, 39.78], [6.45, 2.16, 38.85], [3.7, 8.81, 38.85], [5.07, 0.23, 37.89], [2.45, 2.86, 37.89], [7.0, 9.36, 36.94], [3.15, 1.61, 36.93], [5.83, 1.63, 35.9], [4.32, 9.37, 35.92], [2.5, 0.23, 35.02], [5.09, 2.86, 34.94], [6.4, 8.91, 34.12], [3.82, 2.15, 33.99], [4.1, 9.89, 32.64], [6.2, 1.06, 33.14], [2.61, 2.86, 32.24], [5.36, 0.28, 31.85], [4.42, 1.33, 30.82], [6.33, 9.54, 31.09], [8.53, 9.58, 53.24], [1.61, 1.38, 53.24], [10.32, 2.86, 52.17], [7.7, 0.23, 52.29], [8.9, 1.06, 51.35], [1.24, 9.91, 51.35], [1.22, 2.09, 50.28], [8.92, 8.88, 50.28], [10.32, 0.23, 49.4], [7.7, 2.86, 49.34], [1.7, 9.33, 48.38], [8.45, 1.64, 48.38], [0.53, 1.62, 47.4], [9.62, 9.36, 47.4], [7.7, 0.24, 46.45], [10.32, 2.86, 46.44], [1.07, 8.81, 45.48], [9.07, 2.16, 45.48], [9.07, 10.03, 44.55], [1.07, 0.94, 44.55], [7.7, 2.86, 43.59], [10.32, 0.23, 43.59], [9.62, 1.49, 42.64], [0.53, 9.49, 42.63], [8.41, 9.49, 41.7], [1.75, 1.48, 41.7], [10.32, 2.86, 40.75], [7.7, 0.24, 40.74], [8.95, 0.94, 39.78], [1.2, 10.03, 39.78], [1.2, 2.16, 38.85], [8.95, 8.81, 38.85], [10.32, 0.23, 37.89], [7.7, 2.86, 37.89], [1.75, 9.36, 36.94], [8.4, 1.61, 36.93], [0.56, 1.72, 35.91], [9.6, 9.25, 35.86], [7.78, 0.32, 34.95], [10.37, 2.97, 34.95], [1.08, 8.65, 33.97], [9.22, 2.24, 33.87], [9.23, 9.91, 33.01], [1.25, 0.88, 33.14], [8.0, 2.86, 32.01], [0.1, 0.04, 32.16], [9.99, 1.16, 30.97], [0.88, 9.31, 31.27], [3.28, 4.33, 53.24], [6.86, 6.63, 53.24], [5.07, 8.11, 52.17], [2.45, 5.48, 52.29], [3.65, 6.31, 51.35], [6.49, 4.66, 51.35], [6.47, 7.34, 50.28], [3.67, 3.63, 50.28], [5.07, 5.48, 49.4], [2.45, 8.11, 49.34], [6.95, 4.08, 48.38], [3.2, 6.89, 48.38], [5.78, 6.87, 47.4], [4.37, 4.11, 47.4], [2.45, 5.49, 46.45], [5.08, 8.11, 46.44], [6.32, 3.56, 45.48], [3.82, 7.41, 45.48], [3.82, 4.78, 44.55], [6.32, 6.19, 44.55], [2.45, 8.11, 43.59], [5.07, 5.48, 43.59], [4.37, 6.74, 42.64], [5.78, 4.24, 42.63], [3.16, 4.24, 41.7], [7.0, 6.73, 41.7], [5.07, 8.11, 40.75], [2.45, 5.49, 40.74], [3.7, 6.19, 39.78], [6.45, 4.78, 39.78], [6.45, 7.41, 38.85], [3.7, 3.56, 38.85], [5.07, 5.48, 37.89], [2.45, 8.11, 37.89], [7.0, 4.11, 36.94], [3.15, 6.86, 36.93], [5.78, 6.9, 35.94], [4.36, 4.03, 35.97], [2.5, 5.52, 35.07], [5.1, 8.16, 34.98], [6.31, 3.69, 34.03], [3.9, 7.43, 33.95], [3.86, 4.82, 33.26], [6.25, 6.4, 32.89], [2.54, 8.02, 32.08], [4.95, 5.54, 32.15], [3.99, 6.51, 31.06], [5.66, 4.3, 31.2], [8.53, 4.33, 53.24], [1.61, 6.63, 53.24], [10.32, 8.11, 52.17], [7.7, 5.48, 52.29], [8.9, 6.31, 51.35], [1.24, 4.66, 51.35], [1.22, 7.34, 50.28], [8.92, 3.63, 50.28], [10.32, 5.48, 49.4], [7.7, 8.11, 49.34], [1.7, 4.08, 48.38], [8.45, 6.89, 48.38], [0.53, 6.87, 47.4], [9.62, 4.11, 47.4], [7.7, 5.49, 46.45], [10.32, 8.11, 46.44], [1.07, 3.56, 45.48], [9.07, 7.41, 45.48], [9.07, 4.78, 44.55], [1.07, 6.19, 44.55], [7.7, 8.11, 43.59], [10.32, 5.48, 43.59], [9.62, 6.74, 42.64], [0.53, 4.24, 42.63], [8.41, 4.24, 41.7], [1.75, 6.73, 41.7], [10.32, 8.11, 40.75], [7.7, 5.49, 40.74], [8.95, 6.19, 39.78], [1.2, 4.78, 39.78], [1.2, 7.41, 38.85], [8.95, 3.56, 38.85], [10.32, 5.48, 37.89], [7.7, 8.11, 37.89], [1.75, 4.11, 36.94], [8.4, 6.86, 36.93], [0.59, 6.8, 35.97], [9.53, 4.15, 35.89], [7.65, 5.47, 34.97], [10.33, 7.98, 34.96], [1.1, 3.8, 34.06], [9.15, 7.16, 34.0], [9.19, 4.8, 32.01], [0.88, 6.38, 31.19], [7.73, 8.16, 32.32], [9.82, 5.79, 30.76], [8.78, 7.16, 30.6], [9.73, 4.86, 29.28]], "relaxed_positions_A": [[8.85, 6.67, 7.24], [3.6, 9.08, 7.24], [4.66, 7.72, 8.4], [9.91, 8.03, 8.4], [2.77, 10.4, 8.67], [8.02, 5.36, 8.67], [1.24, 8.83, 9.42], [9.36, 3.8, 9.54], [6.49, 6.92, 9.42], [4.11, 1.45, 9.55], [3.59, 6.32, 9.61], [8.84, 9.43, 9.61], [6.58, 4.08, 9.95], [1.33, 1.18, 9.94], [9.35, 6.61, 10.0], [4.09, 9.14, 10.0], [7.81, 7.96, 10.97], [7.98, 2.77, 10.89], [2.74, 2.49, 10.89], [2.55, 7.79, 10.97], [5.15, 0.3, 11.03], [10.4, 4.95, 11.03], [0.03, 10.23, 10.91], [5.27, 5.52, 10.91], [9.38, 1.3, 12.03], [4.13, 3.96, 12.03], [6.36, 9.26, 12.07], [1.11, 6.5, 12.07], [3.66, 1.14, 12.36], [1.59, 9.36, 12.35], [6.84, 6.39, 12.35], [8.91, 4.12, 12.36], [3.96, 6.82, 12.47], [6.53, 1.61, 12.27], [9.21, 8.94, 12.48], [1.27, 3.64, 12.27], [2.63, 5.23, 13.27], [7.88, 0.02, 13.27], [10.2, 2.61, 13.61], [0.32, 7.91, 13.62], [5.57, 7.84, 13.62], [4.94, 2.64, 13.61], [7.87, 5.25, 13.99], [2.62, 0.0, 13.99], [6.51, 3.66, 14.79], [3.98, 8.91, 14.79], [1.26, 1.59, 14.79], [9.23, 6.84, 14.79], [6.84, 9.36, 14.91], [8.91, 1.14, 14.91], [3.66, 4.11, 14.91], [1.59, 6.39, 14.91], [1.14, 9.23, 15.24], [6.39, 6.51, 15.24], [4.11, 1.26, 15.24], [9.36, 3.98, 15.24], [2.62, 2.62, 16.27], [2.62, 7.87, 16.27], [7.87, 7.87, 16.27], [7.87, 2.62, 16.27], [0.0, 5.59, 16.27], [5.25, 10.16, 16.27], [5.25, 4.91, 16.27], [0.0, 0.34, 16.27], [4.11, 6.51, 17.3], [9.36, 9.23, 17.3], [1.14, 3.98, 17.3], [6.39, 1.26, 17.3], [8.91, 6.39, 17.63], [6.84, 4.11, 17.63], [1.59, 1.14, 17.63], [3.66, 9.36, 17.63], [9.23, 1.59, 17.75], [1.26, 6.84, 17.75], [3.98, 3.66, 17.75], [6.51, 8.91, 17.75], [7.87, 0.0, 18.55], [2.62, 5.25, 18.55], [4.91, 7.87, 18.9], [5.59, 2.62, 18.9], [0.34, 2.62, 18.9], [10.16, 7.87, 18.9], [2.62, 0.0, 19.24], [7.87, 5.25, 19.24], [1.26, 8.91, 20.04], [9.23, 3.66, 20.04], [6.51, 6.84, 20.04], [3.98, 1.59, 20.04], [1.59, 4.11, 20.16], [3.66, 6.39, 20.16], [8.91, 9.36, 20.16], [6.84, 1.14, 20.16], [6.39, 3.98, 20.49], [1.14, 1.26, 20.49], [9.36, 6.51, 20.49], [4.11, 9.23, 20.49], [7.87, 7.87, 21.52], [7.87, 2.62, 21.52], [2.62, 2.62, 21.52], [2.62, 7.87, 21.52], [5.25, 0.34, 21.52], [0.0, 4.91, 21.52], [0.0, 10.16, 21.52], [5.25, 5.59, 21.52], [9.36, 1.26, 22.55], [4.11, 3.98, 22.55], [6.39, 9.23, 22.55], [1.14, 6.51, 22.55], [3.66, 1.14, 22.88], [1.59, 9.36, 22.88], [6.84, 6.39, 22.88], [8.91, 4.11, 22.88], [3.98, 6.84, 23.0], [6.51, 1.59, 23.0], [9.23, 8.91, 23.0], [1.26, 3.66, 23.0], [2.63, 5.22, 23.8], [7.9, 0.03, 23.78], [10.17, 2.62, 24.17], [0.31, 7.88, 24.17], [5.57, 7.86, 24.15], [4.92, 2.65, 24.14], [7.89, 5.28, 24.52], [2.62, 10.49, 24.51], [6.54, 3.7, 25.24], [3.99, 8.9, 25.46], [1.29, 1.57, 25.27], [9.24, 6.85, 25.5], [6.86, 9.37, 25.38], [8.9, 1.15, 25.4], [3.67, 4.1, 25.39], [1.57, 6.36, 25.42], [1.12, 9.21, 25.73], [6.39, 6.55, 25.72], [4.15, 1.25, 25.7], [9.39, 4.01, 25.74], [2.7, 2.56, 26.78], [2.52, 7.72, 26.8], [7.76, 8.02, 26.83], [7.9, 2.69, 26.76], [0.07, 5.56, 26.84], [5.36, 10.19, 26.69], [5.23, 4.97, 26.79], [10.46, 0.3, 26.83], [3.93, 6.4, 27.72], [9.14, 9.36, 27.78], [1.3, 3.99, 27.69], [6.41, 1.3, 27.8], [6.84, 4.14, 28.06], [1.55, 1.18, 28.1], [9.2, 1.67, 28.24], [1.22, 6.76, 28.23], [4.02, 3.61, 28.28], [6.41, 9.04, 28.15], [7.75, 0.04, 29.04], [2.6, 5.24, 29.06], [5.75, 2.79, 29.29], [0.44, 2.61, 29.21], [1.72, 3.77, 30.51], [7.01, 1.5, 30.61], [3.3, 9.58, 53.1], [6.88, 1.38, 53.1], [5.09, 2.86, 52.02], [2.46, 0.23, 52.15], [3.67, 1.06, 51.2], [6.51, 9.91, 51.2], [6.49, 2.08, 50.14], [3.69, 8.88, 50.14], [5.09, 0.23, 49.25], [2.47, 2.86, 49.2], [6.97, 9.32, 48.23], [3.21, 1.64, 48.23], [5.8, 1.61, 47.26], [4.39, 9.36, 47.26], [2.47, 0.23, 46.3], [5.09, 2.86, 46.29], [6.34, 8.81, 45.33], [3.84, 2.15, 45.34], [3.84, 10.03, 44.41], [6.34, 0.94, 44.41], [2.47, 2.86, 43.44], [5.09, 0.23, 43.45], [4.39, 1.48, 42.49], [5.8, 9.49, 42.48], [3.17, 9.49, 41.56], [7.01, 1.48, 41.56], [5.09, 2.86, 40.6], [2.47, 0.23, 40.59], [3.72, 0.94, 39.63], [6.47, 10.03, 39.64], [6.47, 2.16, 38.71], [3.72, 8.81, 38.71], [5.09, 0.23, 37.74], [2.47, 2.86, 37.75], [7.01, 9.36, 36.79], [3.17, 1.61, 36.78], [5.83, 1.63, 35.82], [4.35, 9.38, 35.84], [2.57, 0.21, 34.9], [5.12, 2.86, 34.84], [6.41, 8.87, 34.02], [3.86, 2.15, 33.88], [4.19, 9.91, 32.49], [6.27, 1.04, 33.1], [2.63, 2.82, 32.12], [5.47, 0.34, 31.74], [4.45, 1.39, 30.77], [6.39, 9.57, 30.95], [8.55, 9.58, 53.1], [1.63, 1.38, 53.1], [10.34, 2.86, 52.02], [7.71, 0.23, 52.15], [8.91, 1.06, 51.2], [1.26, 9.91, 51.2], [1.24, 2.08, 50.14], [8.94, 8.88, 50.14], [10.34, 0.23, 49.25], [7.72, 2.86, 49.2], [1.72, 9.32, 48.23], [8.46, 1.64, 48.23], [0.55, 1.61, 47.26], [9.64, 9.36, 47.26], [7.72, 0.23, 46.3], [10.34, 2.86, 46.29], [1.09, 8.81, 45.33], [9.09, 2.15, 45.34], [9.09, 10.03, 44.41], [1.09, 0.94, 44.41], [7.72, 2.86, 43.44], [10.34, 0.23, 43.45], [9.64, 1.48, 42.49], [0.55, 9.49, 42.48], [8.42, 9.49, 41.56], [1.76, 1.48, 41.56], [10.34, 2.86, 40.6], [7.72, 0.23, 40.59], [8.97, 0.94, 39.63], [1.22, 10.03, 39.64], [1.22, 2.16, 38.71], [8.97, 8.81, 38.71], [10.34, 0.23, 37.74], [7.72, 2.86, 37.75], [1.76, 9.36, 36.79], [8.42, 1.61, 36.78], [0.57, 1.71, 35.85], [9.63, 9.27, 35.75], [7.79, 0.31, 34.82], [10.39, 2.96, 34.87], [1.07, 8.61, 33.83], [9.23, 2.25, 33.8], [9.25, 9.94, 32.91], [1.29, 0.86, 33.11], [8.02, 2.9, 31.88], [0.13, 0.1, 32.08], [10.05, 1.31, 30.99], [0.89, 9.4, 31.12], [3.3, 4.33, 53.1], [6.88, 6.63, 53.1], [5.09, 8.1, 52.02], [2.46, 5.48, 52.15], [3.67, 6.31, 51.2], [6.51, 4.66, 51.2], [6.49, 7.33, 50.14], [3.69, 3.63, 50.14], [5.09, 5.48, 49.25], [2.47, 8.11, 49.2], [6.97, 4.07, 48.23], [3.21, 6.89, 48.23], [5.8, 6.86, 47.26], [4.39, 4.11, 47.26], [2.47, 5.48, 46.3], [5.09, 8.11, 46.29], [6.34, 3.56, 45.33], [3.84, 7.4, 45.34], [3.84, 4.78, 44.41], [6.34, 6.19, 44.41], [2.47, 8.11, 43.44], [5.09, 5.48, 43.45], [4.39, 6.73, 42.49], [5.8, 4.24, 42.48], [3.17, 4.24, 41.56], [7.01, 6.73, 41.56], [5.09, 8.11, 40.6], [2.47, 5.48, 40.59], [3.72, 6.19, 39.63], [6.47, 4.78, 39.64], [6.47, 7.4, 38.71], [3.72, 3.56, 38.71], [5.09, 5.48, 37.74], [2.47, 8.11, 37.75], [7.01, 4.11, 36.79], [3.17, 6.86, 36.78], [5.79, 6.88, 35.85], [4.39, 4.03, 35.88], [2.5, 5.5, 34.95], [5.12, 8.15, 34.89], [6.34, 3.69, 33.94], [3.91, 7.45, 33.86], [3.86, 4.82, 33.18], [6.24, 6.37, 32.76], [2.63, 8.15, 31.92], [4.94, 5.51, 32.03], [3.99, 6.48, 30.94], [5.63, 4.24, 31.11], [8.55, 4.33, 53.1], [1.63, 6.63, 53.1], [10.34, 8.1, 52.02], [7.71, 5.48, 52.15], [8.91, 6.31, 51.2], [1.26, 4.66, 51.2], [1.24, 7.33, 50.14], [8.94, 3.63, 50.14], [10.34, 5.48, 49.25], [7.72, 8.11, 49.2], [1.72, 4.07, 48.23], [8.46, 6.89, 48.23], [0.55, 6.86, 47.26], [9.64, 4.11, 47.26], [7.72, 5.48, 46.3], [10.34, 8.11, 46.29], [1.09, 3.56, 45.33], [9.09, 7.4, 45.34], [9.09, 4.78, 44.41], [1.09, 6.19, 44.41], [7.72, 8.11, 43.44], [10.34, 5.48, 43.45], [9.64, 6.73, 42.49], [0.55, 4.24, 42.48], [8.42, 4.24, 41.56], [1.76, 6.73, 41.56], [10.34, 8.11, 40.6], [7.72, 5.48, 40.59], [8.97, 6.19, 39.63], [1.22, 4.78, 39.64], [1.22, 7.4, 38.71], [8.97, 3.56, 38.71], [10.34, 5.48, 37.74], [7.72, 8.11, 37.75], [1.76, 4.11, 36.79], [8.42, 6.86, 36.78], [0.59, 6.8, 35.85], [9.56, 4.16, 35.8], [7.68, 5.46, 34.83], [10.33, 7.98, 34.85], [1.12, 3.76, 33.97], [9.13, 7.17, 33.91], [9.24, 4.82, 32.01], [0.93, 6.38, 31.15], [7.71, 8.17, 32.21], [9.87, 5.79, 30.74], [8.83, 7.15, 30.55], [9.77, 4.87, 29.25]], "largest_force_eV_per_A": 0.07}, "notes_on_the_results": {"warnings": ["The slab of Ho₂O₃ carries a field, by which its levels are put 0.15 eV higher at the interface than in its middle. The values are less sure for that.", "Ho₂O₃'s bare levels, and so the dipole, are those of its partly filled plane, and may be far from a real surface's. So may the line-up, where the crystals hardly bond.", "The joined cell has rearranged, moving an atom of O in AgTcO₄ by 2.3 Å, and another search could end elsewhere."]}, "run_times": ["structure search with the learned potential PET-MAD and D3 (352 atoms): 2,169 s on 16 vCPUs (AMD EPYC).", "r²SCAN+rVV10 potentials and edges of a bulk crystal in our DFT code, 2 runs (12 to 40 atoms): 7 to 13 s each on 16 vCPUs (AMD EPYC, Intel Xeon).", "HSE06 band edges of a bulk crystal in our DFT code (40 atoms): 229 s on 60 vCPUs (Intel Xeon).", "HSE06 band edges of a bulk crystal in our DFT code (12 atoms): 22 s on 16 vCPUs (Intel Xeon).", "r²SCAN+rVV10 relaxation of a slab in our DFT code, 5 runs (160 to 352 atoms): 202 to 7,840 s each on 16 vCPUs (AMD EPYC, Intel Xeon).", "r²SCAN+rVV10 single point of a slab in our DFT code, 5 runs (160 to 352 atoms): 111 to 3,821 s each on 16 vCPUs (AMD EPYC, Intel Xeon)."]}